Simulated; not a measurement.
{"series": "Adsorption of EtOH on metals with adsorbed O, beyond DFT", "what_changes": "the metal, with its usual cover of O", "about": "These values are gathered from the members' own records, and the series may have further members that aren't given here. A pair of members is compared in the methods that have both. The methods disagree on it if two put it in opposite orders, each by more than any stated margin, and it's otherwise too close to tell if one is within that margin. Signs are counted likewise. A percentage is null where the mean size is within the margin. Agreement between methods doesn't show that they're right.", "quantities": [{"quantity": "adsorption energy, in eV", "methods_and_checks": ["Plane-wave PAW DFT, with one adsorbate in a periodic slab's cell. A learned potential proposed the poses, r²SCAN+rVV10 relaxed the best, and the other functionals took its lowest structure, which they relaxed again on metals and left as it was elsewhere, so another form may be lower in them. Each value is for the lowest structure found in which the adsorbate stays whole, counted from the clean slab and the free adsorbate, and is negative for binding. A member that reacted in every start, or in effect in its lowest structure, is missing. Reactions weren't searched for and no barrier was calculated, so a member with no remark on a lower product may be only metastable too. Members can also differ in their cell, as each one's coverage shows, and unlike surfaces in their slab's thickness and in how fully they're ended. The methods beyond DFT are single points on r²SCAN+rVV10's structures. The RPA takes the whole slab and PBEsol's orbitals, and rSE adds renormalised single excitations. A CCSD(T)-corrected value is RPA+rSE's on the slab, or failing that r²SCAN+rVV10's, plus CCSD(T)'s difference from it on a capped cluster."], "members": [{"member": "Mo(110), with half a layer of O in threefold hollows (2×1)", "note": "0.9 per nm²; O bonded to the surface's Mo at 2.37 Å; in r²SCAN+rVV10 its class is unchecked against measurements; in RPA its class is unchecked against measurements", "RPA": -0.91, "r²SCAN+rVV10": -1.12, "rev-vdW-DF2": -0.96, "vdW-DF2": -0.77}, {"member": "Ru(0001), with a quarter layer of O in hcp hollows (2×2)", "note": "1.0 per nm²; O bonded to the surface's Ru at 2.21 Å, hydrogen-bonded; in r²SCAN+rVV10 its class is unchecked against measurements; in RPA its class is unchecked against measurements", "RPA": -0.97, "r²SCAN+rVV10": -1.23, "rev-vdW-DF2": -1.04, "vdW-DF2": -0.86}], "agreement": {"margin": 0.05, "all methods": {"on_each_member's_sign": {"agree": 2, "disagree": 0}, "on_each_pair's_order": {"agree": 1, "disagree": 0}}, "r²SCAN+rVV10 against RPA": {"on_each_member's_sign": {"agree": 2, "disagree": 0}, "on_each_pair's_order": {"agree": 1, "disagree": 0}, "mean_difference": -0.235, "mean_absolute_difference_as_percent_of_the_mean_size": 25.0, "mean_absolute_difference_in_changes_between_members_as_percent_of_their_mean_size": 83.3}, "rev-vdW-DF2 against RPA": {"on_each_member's_sign": {"agree": 2, "disagree": 0}, "on_each_pair's_order": {"agree": 1, "disagree": 0}, "mean_difference": -0.06, "mean_absolute_difference_as_percent_of_the_mean_size": 6.4, "mean_absolute_difference_in_changes_between_members_as_percent_of_their_mean_size": 33.3}, "vdW-DF2 against RPA": {"on_each_member's_sign": {"agree": 2, "disagree": 0}, "on_each_pair's_order": {"agree": 1, "disagree": 0}, "mean_difference": 0.125, "mean_absolute_difference_as_percent_of_the_mean_size": 13.3, "mean_absolute_difference_in_changes_between_members_as_percent_of_their_mean_size": 50.0}}}]}